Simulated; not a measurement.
{"series": "Paramagnetic Co on a site of a group-IV crystal, at the charge -1, with S = 1", "what_changes": "the host or the site, and with them perhaps the atom that holds the spin", "about": "These values are gathered from the members' own records, and the series may have further members that aren't given here. A pair of members is compared in the methods that have both. The methods disagree on it if two put it in opposite orders, each by more than any stated margin, and it's otherwise too close to tell if one is within that margin. Signs are counted likewise. A percentage is null where the mean size is within the margin. Agreement between methods doesn't show that they're right.", "quantities": [{"quantity": "the isotropic hyperfine coupling of ⁵⁹Co, in MHz", "methods_and_checks": ["These are calculated by DFT in VASP, in HSE06, a dielectric-dependent PBE0, r²SCAN and PBEsol, all at HSE06's static structure, with no spin–orbit coupling. Even in the hybrids, a small isotropic part can be off by tens of per cent or more for that reason, as each record's tests on radicals show. Each cell has one k-point. For the same spin density a coupling goes as 1/S. Against measured couplings, HSE06's median error in size was 7% for nuclei other than transition-metal guests' own, which passed our check, and 39% for those, which missed it: d³ and d⁵ ions were too small, and the d⁷ and d⁸ ions of Co, Ni and Cu too large."], "members": [{"member": "Co_C(-1) in diamond", "HSE06": -46.0, "DD-PBE0": -42.6, "PBEsol": -23.5}, {"member": "Co_Ge(-1) in germanium", "note": "its one k-point may be rough", "HSE06": -75.1, "DD-PBE0": -50.8, "PBEsol": -34.9}, {"member": "Co_Si(-1) in SiGe, ordered as zinc blende (the real alloy is random)", "HSE06": -73.8, "DD-PBE0": -54.5, "PBEsol": -34.3}, {"member": "Co_Si(-1) in silicon", "note": "In PBEsol this coupling differs between the one k-point and a mesh by 16% of the larger.", "HSE06": -73.9, "DD-PBE0": -52.1, "PBEsol": -25.5}]}, {"quantity": "the net spin in the space that is nearer to the guest than to any other atom, in electrons", "methods_and_checks": ["These are calculated by DFT in VASP, in HSE06, a dielectric-dependent PBE0, r²SCAN and PBEsol, all at HSE06's static structure, with no spin–orbit coupling. Even in the hybrids, a small isotropic part can be off by tens of per cent or more for that reason, as each record's tests on radicals show. Each cell has one k-point. For the same spin density a coupling goes as 1/S. Against measured couplings, HSE06's median error in size was 7% for nuclei other than transition-metal guests' own, which passed our check, and 39% for those, which missed it: d³ and d⁵ ions were too small, and the d⁷ and d⁸ ions of Co, Ni and Cu too large."], "members": [{"member": "Co_C(-1) in diamond", "HSE06": 1.291, "DD-PBE0": 1.207, "r²SCAN": 1.147, "PBEsol": 1.01}, {"member": "Co_Ge(-1) in germanium", "note": "its one k-point may be rough", "HSE06": 2.286, "DD-PBE0": 1.714, "r²SCAN": 1.894, "PBEsol": 1.367}, {"member": "Co_Si(-1) in SiGe, ordered as zinc blende (the real alloy is random)", "HSE06": 2.26, "DD-PBE0": 1.766, "r²SCAN": 1.886, "PBEsol": 1.355}, {"member": "Co_Si(-1) in silicon", "HSE06": 2.03, "DD-PBE0": 1.48, "r²SCAN": 1.566, "PBEsol": 1.023}], "agreement": {"margin": 0.02, "all methods": {"on_each_member's_sign": {"agree": 4, "disagree": 0}, "on_each_pair's_order": {"agree": 4, "disagree": 1, "too_close_to_tell": 1}}, "DD-PBE0 against HSE06": {"on_each_member's_sign": {"agree": 4, "disagree": 0}, "on_each_pair's_order": {"agree": 5, "disagree": 1}, "mean_difference": -0.425, "mean_absolute_difference_as_percent_of_the_mean_size": 21.6, "mean_absolute_difference_in_changes_between_members_as_percent_of_their_mean_size": 47.3}, "r²SCAN against HSE06": {"on_each_member's_sign": {"agree": 4, "disagree": 0}, "on_each_pair's_order": {"agree": 5, "disagree": 0, "too_close_to_tell": 1}, "mean_difference": -0.343, "mean_absolute_difference_as_percent_of_the_mean_size": 17.5, "mean_absolute_difference_in_changes_between_members_as_percent_of_their_mean_size": 30.4}, "PBEsol against HSE06": {"on_each_member's_sign": {"agree": 4, "disagree": 0}, "on_each_pair's_order": {"agree": 4, "disagree": 0, "too_close_to_tell": 2}, "mean_difference": -0.778, "mean_absolute_difference_as_percent_of_the_mean_size": 39.6, "mean_absolute_difference_in_changes_between_members_as_percent_of_their_mean_size": 68.2}}}]}